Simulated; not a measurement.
{"step": "CCHCHCC* → CCHCHC* + C*", "face": "Ir(211)", "method": "r²SCAN+rVV10 single points in two plane-wave PAW programs, our DFT code and VASP 6.6.1 (at 600 eV, mostly on its GW or hard potentials, with real-space projectors and from a rough start in RPBE), on a saddle and the minima on its two sides, as rev-vdW-DF2 made them from a learned potential's path. They share the slab of 72 atoms, the k-mesh and the smearing. Both values are without spin, so that they can be compared. rev-vdW-DF2 found no moment at the saddle, though r²SCAN may have a lower, magnetic state. The minima needn't be the lowest states of the reactants and products, and a star marks what is adsorbed. This tests the programs, and says nothing of the functional's own error.", "bonded": {"before": "C to 3 Ir; C to 2 Ir (×2)", "top": "C to 3 Ir; C to 2 Ir (×2)", "after": "C to 3 Ir; C to 2 Ir (×2)"}, "top_above_the_minimum_before_it_eV": {"our DFT code": 0.998, "VASP": 1.001, "difference": "0.003 eV, 0.3% of their mean size"}, "top_above_the_minimum_after_it_eV": {"our DFT code": 0.093, "VASP": 0.091, "difference": "0.002 eV, of values near zero"}, "run_times": ["r²SCAN+rVV10 single point on a slab in our DFT code, with a search for lower electronic states, 3 runs (79 atoms): 193 to 197 s each on 16 vCPUs (AMD EPYC)."]}